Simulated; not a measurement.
{"property": "nucleation of a metal on a surface: a small cluster, flat against heaped", "metal": "Au", "atoms": 5, "substrate": "Cu(111)", "series": ["Au clusters on Cu(111), by the number of atoms", "Clusters of 5 atoms on Cu(111), by the metal", "Clusters of 5 Au atoms, by the substrate"], "slab": "The slab was cut from the bulk crystal, and its lowest 32 atoms are held. Its cell has 64 atoms.", "method": "Plane-wave PAW DFT, with a dipole correction, a 3×3 k-mesh and 0.15 eV of Gaussian smearing, from which the energies are extrapolated to none. r²SCAN+rVV10 (cutoff 450 eV) chose the structures. RPBE (420 eV) and PBEsol (420 eV) relaxed those again wherever they give a value, with no wider search. Each of these has its own lattice constant. In the DFT code each final energy had a search for lower electronic states with collinear spins, which doesn't try every magnetic order. There is no spin–orbit, zero-point or thermal term, and no vibrations were calculated. The free atom is in each method's lowest state, which needn't be the real atom's.", "search": "The learned potentials PET-MAD-S v1.6.0 and PET-OMat-S v1.0.0 (with D3) relaxed 200 random, grown and altered starts, and any that split or came within 4.3 Å of its periodic image was dropped. r²SCAN+rVV10 at 450 eV on a 2×2 k-mesh shifted off Γ began to relax 19 of their low structures, and went on with 6, of which 4 had the full settings. A potential also chose some of the relaxations' steps, but every structure here ends on DFT's own forces (at most 0.06 eV/Å, or 0.08 in the other relaxed methods).", "definitions": "A cluster is heaped if an atom sits on top of others, or stands over 1.2 Å above one and clearly further from the slab, so an upright one counts. Any other is called flat, and can be tilted, puckered or even three-dimensional. Either may be a saddle. One under which a bond of the slab has parted counts apart, as reacted. Reactions, alloying and defects weren't searched for. But for their difference, the energies are of the lower of flat and heaped, and a positive binding is a gain.", "known_errors": "This method missed our own marks against measurements. In r²SCAN+rVV10, dimers' binding on metals had a median error of 47% (0.09 eV; always guessing the measured median gives 34%), too strong in 6 of 14, with the right sign in 10 of 11 changes over 0.1 eV. Lone atoms' binding, nearly all on metals, had a median error of 26% (0.53 eV; always guessing the measured median gives 15%), too strong in 21 of 26, with the right sign in 48 of 62 changes over 0.1 eV. Whether the flat cluster of six is the lower gave the observed wetting in 50 of 59 pairs, and wrongly said 'wets' in 9 and 'does not wet' in 0, while guessing that metals alone are wetted gets 50. No nitride, silica or passivated face was among these. A search of twice the effort from another seed, on 25 random pairs of this sort, ended over 0.1 eV lower for 8 of 129 structures and as much higher for 1 (by at most 1.2 eV, or 11% of that one's binding against free atoms). It found 6 forms that the first hadn't, and missed 3. With a denser mesh (and a metal one layer thicker) or a wider sheet, the binding per atom of 12 clusters of four against free atoms moved by at most 0.09 eV (2%). Heaped less flat moved by at most 0.11 eV (10% of its mean size), but for one case whose new search missed the lowest heap, by 2.0 eV.", "doubts": ["Some of these results are doubtful; see the notes after them."], "energies_eV": {"heaped less flat, for the whole cluster (positive if flat is lower)": {"r²SCAN+rVV10": 0.53, "RPBE": 0.28, "PBEsol": 0.51}, "binding per atom, against lone adatoms": {"r²SCAN+rVV10": 0.18, "RPBE": 0.0, "PBEsol": 0.21}, "binding of the last atom, against a lone adatom": {"r²SCAN+rVV10": 0.31, "RPBE": 0.0, "PBEsol": 0.38}, "energy per atom over the bulk metal": {"r²SCAN+rVV10": 0.18, "RPBE": 0.0, "PBEsol": 0.2}, "binding per atom, against free atoms": {"r²SCAN+rVV10": 3.64, "RPBE": 2.46, "PBEsol": 3.54}, "binding against two clusters, of 3 and 2 atoms": {"r²SCAN+rVV10": 0.41, "RPBE": -0.01, "PBEsol": 0.48}}, "agreement_on_the_sign": {"heaped less flat, for the whole cluster (positive if flat is lower)": "all 3 methods agree", "binding per atom, against lone adatoms": "too close to tell, as a value is within 0.04 eV of zero"}, "structures_in_r²SCAN+rVV10": {"surface_cell_ang": [[10.07, 0.0], [5.04, 8.72]], "flat": {"shape": "planar", "raised_atoms": 0, "distances_between_neighbours_ang": [2.76, 2.76, 2.77, 2.84, 2.84, 2.88, 2.88], "each_atom's_nearest_in_the_slab_ang": ["Cu 2.51, Cu 2.51, Cu 2.66", "Cu 2.51, Cu 2.59, Cu 2.65", "Cu 2.51, Cu 2.51, Cu 2.66", "Cu 2.57, Cu 2.68, Cu 2.68", "Cu 2.51, Cu 2.59, Cu 2.65"], "heights_over_the_clean_slab's_highest_atom_but_H_ang": [2.06, 2.09, 2.06, 2.19, 2.09], "largest_move_of_a_slab_atom_but_H_ang": 0.16, "bader_charge_e": -1.11, "atoms'_Hirshfeld_moments_muB": [0.0, 0.0, 0.0, 0.0, 0.0], "moment_of_the_cell_muB": 0.0, "work_function_eV": 4.72, "binding_within_the_cluster_lifted_off_and_frozen_eV": 8.85, "binding_of_that_frozen_cluster_to_the_slab_eV": 9.33, "distance_to_its_periodic_image_ang": 4.6, "atoms_from_its_middle_ang": ["Au 0.52 -2.88 -0.04", "Au 1.99 -0.45 -0.01", "Au -2.23 1.89 -0.04", "Au -0.88 -0.51 0.10", "Au 0.61 1.95 -0.01"], "nearest_slab_atoms_ang": ["Cu -0.78 -3.38 -2.12", "Cu -3.32 1.01 -2.12", "Cu 0.54 3.28 -2.14", "Cu 3.11 -1.17 -2.14", "Cu 1.84 -3.35 -2.12", "Cu -1.98 3.27 -2.12", "Cu -2.04 -1.17 -2.10", "Cu 1.83 1.06 -2.11", "Cu 0.53 -1.19 -2.09", "Cu -0.76 1.05 -2.09", "Cu 0.55 -5.49 -1.95"]}, "heaped": {"shape": "three-dimensional", "raised_atoms": 1, "distances_between_neighbours_ang": [2.69, 2.73, 2.73, 2.76, 2.84, 2.85, 3.07], "each_atom's_nearest_in_the_slab_ang": ["Cu 2.52, Cu 2.55, Cu 2.56", "Cu 2.49, Cu 2.57, Cu 2.63", "Cu 2.48, Cu 2.52, Cu 2.58", "Cu 3.78", "Cu 2.48, Cu 2.52, Cu 2.78"], "heights_over_the_clean_slab's_highest_atom_but_H_ang": [2.07, 2.04, 2.04, 3.63, 2.07], "largest_move_of_a_slab_atom_but_H_ang": 0.15, "bader_charge_e": -1.06, "atoms'_Hirshfeld_moments_muB": [0.0, 0.0, 0.0, 0.0, 0.0], "moment_of_the_cell_muB": 0.0, "work_function_eV": 4.99, "binding_within_the_cluster_lifted_off_and_frozen_eV": 8.01, "binding_of_that_frozen_cluster_to_the_slab_eV": 9.65, "distance_to_its_periodic_image_ang": 5.7, "atoms_from_its_middle_ang": ["Au -0.82 -2.17 -0.30", "Au 1.77 -0.99 -0.33", "Au -1.88 1.39 -0.33", "Au -0.23 -0.02 1.26", "Au 1.16 1.79 -0.30"], "nearest_slab_atoms_ang": ["Cu 0.40 2.87 -2.40", "Cu -0.79 0.62 -2.42", "Cu 3.03 -1.59 -2.39", "Cu -2.12 2.86 -2.36", "Cu 1.75 0.59 -2.43", "Cu -2.12 -1.55 -2.37", "Cu 0.44 -1.60 -2.44", "Cu -0.85 -3.77 -2.30", "Cu -3.35 0.64 -2.31", "Cu 2.90 2.78 -2.23", "Cu 1.69 -3.72 -2.31"]}}, "lone_adatom": {"binding_against_the_free_atom_eV": {"r²SCAN+rVV10": 3.46, "RPBE": 2.45, "PBEsol": 3.32}, "in_r²SCAN+rVV10": {"each_atom's_nearest_in_the_slab_ang": ["Cu 2.50, Cu 2.50, Cu 2.50"], "heights_over_the_clean_slab's_highest_atom_but_H_ang": [1.99], "largest_move_of_a_slab_atom_but_H_ang": 0.06, "bader_charge_e": -0.32, "atoms'_Hirshfeld_moments_muB": [0.0], "moment_of_the_cell_muB": 0.0, "work_function_eV": 4.73}}, "free_atom's_unpaired_electrons": {"r²SCAN+rVV10": 1.0, "RPBE": 1.0, "PBEsol": 1.0}, "bulk_metal_cohesive_energy_eV": {"r²SCAN+rVV10": 3.82, "RPBE": 2.46, "PBEsol": 3.73}, "clean_slab_in_r²SCAN+rVV10": {"work_function_eV": 4.93}, "other_runs": "Those of the lone adatom, the clean slab and the other references are in this pair's record of two atoms, and each smaller cluster's in its own.", "notes_on_the_results": {"doubts": ["With 4 and 5 Au a learned potential gave a lower structure that came too near its periodic image, such as an endless chain, so a larger cell may hold a lower and longer shape."]}, "run_times": ["search for a cluster's structures on the learned potential PET-MAD-S v1.6.0 (69 atoms): 301 s on 8 vCPUs (AMD EPYC).", "search for a cluster's structures on the learned potential PET-OMat-S v1.0.0 (69 atoms): 143 s on 8 vCPUs (AMD EPYC).", "r²SCAN+rVV10 points of a first look at a cluster (first steps chosen on PET-MAD-S v1.6.0, corrected to them), in the DFT code, 8 runs (69 atoms): 61 to 267 s each on 8 vCPUs (AMD EPYC, Intel Xeon).", "r²SCAN+rVV10 points of a first look at a cluster (first steps chosen on PET-OMat-S v1.0.0, corrected to them), in the DFT code, 11 runs (69 atoms): 55 to 159 s each on 8 vCPUs (AMD EPYC, Intel Xeon).", "r²SCAN+rVV10 points that relax a cluster, with the search for lower states (first steps chosen on PET-MAD-S v1.6.0, corrected to them), in the DFT code, 3 runs (69 atoms): 372 to 1,012 s each on 16 vCPUs (AMD EPYC, AMD EPYC 9755).", "r²SCAN+rVV10 points that relax a cluster, with the search for lower states (first steps chosen on PET-OMat-S v1.0.0, corrected to them), in the DFT code (69 atoms): 351 s on 16 vCPUs (AMD EPYC 9R45).", "RPBE points that relax a cluster, with the search for lower states (first steps chosen on PET-MAD-S v1.6.0, corrected to them), in the DFT code (69 atoms): 376 s on 16 vCPUs (Intel Xeon 6975P-C).", "PBEsol points that relax a cluster, with the search for lower states (first steps chosen on PET-MAD-S v1.6.0, corrected to them), in the DFT code (69 atoms): 417 s on 16 vCPUs (Intel Xeon).", "r²SCAN+rVV10 single points of a cluster lifted off its slab, with the search for lower states, in the DFT code, 2 runs (5 atoms): 114 to 141 s each on 8 vCPUs (AMD EPYC 9755).", "RPBE points that relax a cluster, with the search for lower states (first steps chosen on PET-OMat-S v1.0.0, corrected to them), in the DFT code (69 atoms): 218 s on 16 vCPUs (AMD EPYC).", "PBEsol points that relax a cluster, with the search for lower states (first steps chosen on PET-OMat-S v1.0.0, corrected to them), in the DFT code (69 atoms): 349 s on 16 vCPUs (Intel Xeon)."]}